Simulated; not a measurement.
{"formula": "FrCl8", "space_group": "C2/m", "property": "magnetic ground state among collinear orders", "method": {"name": "r²SCAN+rVV10", "program": "dft", "known_error": "On oxides and halides that come out as metals without a U in our tests, it told rightly whether a magnet has a net moment or is an antiferromagnet in 25 of 44, and gave moments to 32 of 38 that have no magnetic order."}, "notes": ["The values leave out spin–orbit coupling.", "Nearly all the compounds of Fr from which the hull is built are copies of like elements' compounds, so a missing competing phase is likelier than usual.", "DFT overbinds the Cl₃⁻ ion. In our test of the free ion, Cl⁻ and Cl₂ bind by 1.07 eV in CCSD(T), but by 1.50 in r²SCAN and 1.29 in HSE06. So a crystal that holds it can seem more stable than it is, by about that difference for each ion. In our tests on three salts of Br₃⁻ and I₃⁻, which are measured from the solid halogens, r²SCAN and HSE06 differed by under 0.1 eV, against 0.6 to 0.7 for those of F₃⁻."], "caution": "Some of these results are doubtful; see the notes after them.", "structure": {"cell": {"a": 11.847, "b": 6.802, "c": 7.871, "beta": 123.95}, "sites": [["Fr", "2a", 0, 0, 0], ["Cl", "4i", 0.1099, 0, 0.6302], ["Cl", "4i", 0.3315, 0, 0.4342], ["Cl", "4i", 0.3385, 0, 0.1814], ["Cl", "4i", 0.3635, 0, 0.8473]], "relaxed_in": "r²SCAN+rVV10", "starting_structure": "a guess, made by putting other elements into another crystal's structure, with its cell estimated from like compounds, by learned potentials and a fit to DFT's volumes"}, "values": {"magnetic_order": "none", "kind_of_order_is_decided_in_this_method": true, "net_moment_μB_per_formula_unit": 0.0}, "ground_state": {"method": "r²SCAN+rVV10", "program": "dft", "energy_above_hull_meV_per_atom": 74}, "notes_on_the_results": {"notes": ["The crystal's relaxation began in space group Cm with 9 atoms in the primitive cell, and ended within 0.03 Å of the higher symmetry of space group C2/m.", "No moments survive from a start with parallel spins.", "In our runs, under 1% of the halogen-rich crystals that began from a measured structure were metals without moments. So the real crystal may distort, split its valences or take moments, and have a gap, though HSE06 seldom opened one in such a metal's own structure."]}}